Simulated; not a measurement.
{"material": "Pm-3m ScRh₃(110) on R-3 CaPdF₆(01-12)", "family": "metals on semiconductors and insulators", "design": {"substrate": "CaPdF6", "film": "ScRh3", "fit": 1}, "method": "One abrupt interface between two stoichiometric slabs in vacuum, at 0 K, with the film strained to the substrate. Indices are on the axes of each space group's standard setting. Each crystal was relaxed beforehand in r²SCAN+rVV10 in VASP. The learned potential PET-MAD ranked its faces and endings, and with D3 chose the arrangement, and but for magnetic metals and some other magnets set the film's thinning and inner displacements and each slab's far face, which DFT holds as they are. r²SCAN+rVV10 in our DFT code (PAW, 480 eV, dipole correction) relaxed up to 6 Å on each side of the interface, and the same atoms of each slab alone, for up to three pairs of endings. The values are those of the pair with the highest work of separation less the cost of its two cuts, which is the potential's less what the bare slabs gain in DFT. Band edges are those of the unstrained bulk crystals in HSE06, plus any spin–orbit shift from r²SCAN in VASP, lined up by the atoms' potentials in each slab's middle, and followed to the interface along any field there.", "check_against_measurements": {"summary": "The barriers were compared with published measurements on 249 pairs, whatever face was measured and with a pair's two barriers related by its measured gap, and were 0.45 eV off for electrons and 0.53 for holes (root mean square), with the largest misses on wide gaps. Their differences between two substrates under one metal beat predicting none, though for electrons only narrowly without the gaps of over 5 eV, but those between two metals on one substrate didn't: they were 0.44 eV off against 0.38, though 70% of those measured at 0.2 eV or more had the right sign. The works were compared with those of 62 pairs, mostly from liquid drops on ceramics or glass and then raised by 28% (the median by which the solid metals' calculated surface energies exceed their liquids' measured surface tensions), and were 0.76 J/m² too high on average, most of all on nitrides, SiC and diamond, and their differences were worse than predicting none (1.04 against 0.54 J/m²). The dipole is unchecked. Where two metals' barriers were calculated to differ by 0.65 eV or more, the measured difference was typically a third of that, so a ranking of metals is the calculation's, and may not hold in real contacts. The 25 electron barriers that were calculated at 0.6 eV or less, with 1.5 eV or more for holes, were 0.5 eV too low on average. About a fifth of the library was added after this comparison: most of its magnets, ordered alloys and semimetals, every crystal of over 24 atoms, and those with Pr, Nd or a noble gas. Eleven electron barriers with those metals, seven of them Cr's, were then 0.77 eV off, or 0.43 without Cr on BN, which was 2.2 eV too low. Three more were stopped unfinished.", "properties": {"electron barrier": {"bar": "missed, with an error in a change of substrate of 0.63 eV, against a bar of 0.40 and 1.31 for predicting no change", "least_change_taken_as_resolved": "0.65 eV"}, "hole barrier": {"bar": "missed, with an error in a change of substrate of 0.80 eV, against a bar of 0.40 and 1.71 for predicting no change", "least_change_taken_as_resolved": "0.8 eV"}}, "failed": {"a barrier's change between two metals on one substrate": "an error of 0.44 eV, against a bar of 0.40 and 0.38 for predicting no change", "work of separation": "an error in a change of 1.04 J/m², against a bar of 0.45 and 0.54 for predicting no change"}}, "known_limit": "Against measurements of liquid metals on crystals with a gap, this method's works of separation did worse than predicting no change. They are those of ideal, clean faces, and can be many times the measured ones, above all on diamond, SiC and nitrides. Our DFT code often warns that a k-mesh, which is shifted off Γ, lacks the crystal's symmetry. For 107 bulk crystals with that warning, the HSE06 gaps were within 0.1 eV of VASP's. Its effect on the slabs is untested.", "warnings": ["Nothing tests how far the two crystals would react in time, or whether this interface could be grown. Other faces, endings or oxygen contents can give very different values."], "caution": "Some of these results are doubtful; see the notes after them.", "substrate": {"formula": "CaPdF6", "space_group": "R-3", "lattice_lengths_A": [5.058, 5.058, 14.7], "face": "(01-12)", "cells_in_the_ending": 1, "outer_planes_before_relaxing": "F, F₂ at 1.0 Å, CaPd at 1.7 Å, F₂ at 2.3 Å", "on_the_relaxed_bare_face": "each element's outermost atom lies at a depth of 0.0 Å for F, 1.6 Å for Pd and 1.7 Å for Ca", "hse06_gap_eV": 4.43, "r2scan_rvv10_gap_without_spin_orbit_coupling_eV": 2.65, "spin_orbit_coupling_included": true, "bare_ionisation_energy_eV": 10.2, "bare_electron_affinity_eV": 5.76}, "film": {"formula": "ScRh3", "space_group": "Pm-3m", "lattice_lengths_A": [3.891, 3.891, 3.891], "face": "(110)", "cells_in_the_ending": 1, "outer_planes_before_relaxing": "ScRh, Rh₂ at 1.4 Å, ScRh at 2.8 Å", "on_the_relaxed_bare_face": "each element's outermost atom lies at a depth of 0.0 Å for Rh and 0.0 Å for Sc", "note": "The lattice lengths are the unstrained crystal's, and the bare levels the strained film's.", "bare_work_function_eV": 3.85}, "fit": "4 cells of ScRh₃(110) on 3 of CaPdF₆(01-12), with [1-10] along [01-1-1], in 86.6 Å² and 200 atoms; the film is strained by +3.7% and −2.5% in the plane and +0.3% along its normal", "values": {"electron_barrier_eV": 1.17, "hole_barrier_eV": 3.27, "work_of_separation_J_per_m2": 4.62, "shortest_distance_across_A": 1.98, "interface_dipole_eV": -3.07}, "standard_errors": {}, "definitions": {"electron_barrier_eV": "The substrate's conduction edge less the Fermi level.", "hole_barrier_eV": "The Fermi level less the substrate's valence edge.", "work_of_separation_J_per_m2": "The energy to part the interface into two relaxed slabs, with the film still strained.", "shortest_distance_across_A": "The shortest distance between an atom of the substrate and one of the film.", "interface_dipole_eV": "How far joining raises the film's levels against the substrate's, from where a common vacuum level puts them."}, "search": ["the learned potential PET-MAD, with D3's dispersion, relaxed 32 placings of 2 pairs of endings, and has a work of separation of 4.71 J/m² for this one", "CaPdF₆ ends, before relaxing and in one cell of its face, in F, F₂ at 1.0 Å, CaPd at 1.7 Å, F₂ at 2.3 Å", "ScRh₃ ends, before relaxing and in one cell of its face, in ScRh, Rh₂ at 1.4 Å, ScRh at 2.8 Å"], "other_endings": [], "bonding": "shortest distance across 1.98 Å (Sc–F, the film's atom first); contacts within 1.17 times their covalent radii and 0.7 Å of both atoms' shortest: Sc–F 23.1 per nm² at 1.98–2.27 Å, Rh–F 6.9 per nm² at 2.10–2.29 Å, Sc–Pd 1.2 per nm² at 2.46 Å", "structure": {"cell_A": [[0.0, 5.704, 0.0], [-15.174, 0.0, 0.0], [0.0, 0.0, 44.8]], "symbols": "F F F Ca Pd F F F F F F Ca Pd F F F F F F Ca Pd F F F F F F Ca Pd F F F F F F Ca Pd F F F F F F Ca Pd F F F F F F Ca Pd F F F F F F Ca Pd F F F F F F Ca Pd F F F F F F Ca Pd F F F F F F Ca Pd F F F F F F Ca Pd F F F F F F Ca Pd F F F F F F Ca Pd F F F F F F Ca Pd F F F Rh Rh Sc Rh Rh Rh Sc Rh Rh Rh Sc Rh Rh Rh Sc Rh Rh Rh Sc Rh Rh Rh Sc Rh Rh Rh Sc Rh Rh Rh Sc Rh Rh Rh Sc Rh Rh Rh Sc Rh Rh Rh Sc Rh Rh Rh Sc Rh Rh Rh Sc Rh Rh Rh Sc Rh Rh Rh Sc Rh Rh Rh Sc Rh Rh Rh Sc Rh Rh Rh Sc Rh Rh Rh Sc Rh Rh Rh Sc Rh", "substrate_atoms": 120, "positions_from_the_learned_potential_A": [[-6.68, 5.68, 6.63], [-9.08, 0.58, 7.65], [-8.26, 3.66, 7.62], [-10.02, 2.44, 8.39], [-7.54, 5.33, 8.27], [-6.84, 1.29, 8.91], [-6.0, 4.36, 8.88], [-8.38, 4.96, 9.98], [-9.23, 2.14, 10.42], [-6.59, 2.76, 11.42], [-5.75, 0.16, 11.47], [-7.59, 4.68, 12.09], [-10.12, 1.83, 12.09], [-9.43, 3.51, 12.7], [-8.57, 0.91, 12.75], [-5.91, 1.52, 13.78], [-6.73, 4.38, 14.17], [-9.13, 4.99, 15.19], [-8.28, 2.39, 15.24], [-10.12, 1.22, 15.85], [-7.59, 4.07, 15.85], [-6.9, 0.04, 16.47], [-6.04, 3.15, 16.51], [-8.44, 3.76, 17.54], [-9.26, 0.92, 17.93], [-6.6, 1.53, 18.96], [-5.75, 4.64, 19.0], [-7.58, 3.42, 19.43], [-10.15, 0.59, 19.69], [-9.35, 2.29, 20.37], [-8.71, 5.15, 20.5], [-6.01, 0.12, 21.32], [-7.11, 3.23, 21.66], [-9.4, 1.71, 23.02], [-8.54, 3.2, 24.64], [-9.74, 3.88, 22.27], [-7.6, 0.95, 22.24], [-5.77, 2.75, 24.67], [-6.48, 5.06, 23.56], [-7.45, 0.87, 25.21], [-1.62, 5.68, 6.63], [-4.02, 0.58, 7.65], [-3.2, 3.66, 7.62], [-4.96, 2.44, 8.39], [-2.48, 5.33, 8.27], [-1.78, 1.29, 8.91], [-0.94, 4.36, 8.88], [-3.33, 4.96, 9.98], [-4.17, 2.14, 10.42], [-1.53, 2.76, 11.42], [-0.69, 0.16, 11.47], [-2.53, 4.68, 12.09], [-5.06, 1.83, 12.09], [-4.37, 3.51, 12.7], [-3.51, 0.91, 12.75], [-0.86, 1.52, 13.78], [-1.67, 4.38, 14.17], [-4.07, 4.99, 15.19], [-3.22, 2.39, 15.24], [-5.06, 1.22, 15.85], [-2.53, 4.07, 15.85], [-1.84, 0.04, 16.47], [-0.99, 3.15, 16.51], [-3.38, 3.76, 17.54], [-4.2, 0.92, 17.93], [-1.54, 1.53, 18.96], [-0.69, 4.64, 19.0], [-2.52, 3.42, 19.43], [-5.07, 0.6, 19.61], [-4.42, 2.37, 20.33], [-3.67, 5.2, 20.48], [-0.75, 0.16, 21.67], [-2.11, 3.32, 21.62], [-4.5, 1.53, 22.88], [-4.06, 4.93, 24.12], [-5.0, 3.7, 22.36], [-2.59, 0.8, 22.35], [-2.02, 2.91, 24.32], [-0.63, 4.97, 24.3], [-3.66, 1.24, 25.41], [-11.74, 5.68, 6.63], [-14.14, 0.58, 7.65], [-13.32, 3.66, 7.62], [-15.08, 2.44, 8.39], [-12.6, 5.33, 8.27], [-11.89, 1.29, 8.91], [-11.06, 4.36, 8.88], [-13.44, 4.96, 9.98], [-14.29, 2.14, 10.42], [-11.65, 2.76, 11.42], [-10.81, 0.16, 11.47], [-12.65, 4.68, 12.09], [0.0, 1.83, 12.09], [-14.49, 3.51, 12.7], [-13.63, 0.91, 12.75], [-10.97, 1.52, 13.78], [-11.79, 4.38, 14.17], [-14.19, 4.99, 15.19], [-13.33, 2.39, 15.24], [0.0, 1.22, 15.85], [-12.65, 4.07, 15.85], [-11.96, 0.04, 16.47], [-11.1, 3.15, 16.51], [-13.5, 3.76, 17.54], [-14.32, 0.92, 17.93], [-11.66, 1.53, 18.96], [-10.8, 4.64, 19.0], [-12.68, 3.43, 19.46], [-0.0, 0.59, 19.71], [-14.5, 2.31, 20.59], [-13.78, 5.14, 20.57], [-11.12, 0.06, 21.61], [-11.66, 3.0, 21.47], [-15.09, 1.71, 24.84], [-13.36, 2.9, 23.59], [-0.12, 3.76, 22.42], [-12.33, 1.39, 22.59], [-11.23, 2.31, 24.92], [-10.07, 5.31, 24.28], [-12.94, 0.19, 24.23], [-11.19, 0.05, 38.17], [-11.19, 3.02, 38.17], [-9.29, 1.54, 36.94], [-9.29, 4.39, 36.96], [-11.19, 2.94, 35.54], [-11.19, 0.14, 35.54], [-9.29, 4.39, 34.18], [-9.3, 1.54, 34.17], [-11.19, 0.11, 32.8], [-11.19, 2.96, 32.8], [-9.3, 1.54, 31.42], [-9.3, 4.39, 31.42], [-11.21, 2.96, 30.02], [-11.21, 0.12, 30.04], [-9.31, 4.41, 28.76], [-9.3, 1.54, 28.53], [-11.17, 0.13, 27.32], [-11.22, 2.94, 27.36], [-9.4, 1.4, 25.04], [-9.28, 4.41, 26.17], [-14.99, 0.05, 38.17], [-14.99, 3.02, 38.17], [-13.09, 1.54, 36.94], [-13.09, 4.39, 36.96], [-14.98, 2.94, 35.54], [-14.99, 0.14, 35.54], [-13.09, 4.39, 34.18], [-13.09, 1.54, 34.17], [-14.99, 0.11, 32.8], [-14.99, 2.96, 32.8], [-13.09, 1.54, 31.42], [-13.09, 4.39, 31.42], [-14.98, 2.97, 30.05], [-14.97, 0.1, 30.04], [-13.1, 4.39, 28.7], [-13.13, 1.53, 28.54], [-15.08, 0.09, 27.33], [-14.98, 3.0, 27.33], [-13.17, 1.82, 25.5], [-13.13, 4.54, 26.06], [-3.6, 0.05, 38.17], [-3.61, 3.02, 38.17], [-1.71, 1.54, 36.94], [-1.71, 4.39, 36.96], [-3.6, 2.94, 35.54], [-3.6, 0.14, 35.54], [-1.71, 4.39, 34.18], [-1.71, 1.54, 34.17], [-3.61, 0.11, 32.8], [-3.61, 2.96, 32.8], [-1.71, 1.54, 31.42], [-1.71, 4.39, 31.42], [-3.6, 2.97, 30.07], [-3.6, 0.09, 30.05], [-1.72, 4.39, 28.73], [-1.64, 1.54, 28.59], [-3.62, 0.14, 27.42], [-3.53, 2.87, 27.44], [-1.78, 0.95, 24.66], [-1.81, 4.22, 26.07], [-7.4, 0.05, 38.17], [-7.4, 3.02, 38.17], [-5.5, 1.54, 36.94], [-5.5, 4.39, 36.96], [-7.4, 2.94, 35.54], [-7.4, 0.14, 35.54], [-5.5, 4.39, 34.18], [-5.5, 1.54, 34.17], [-7.4, 0.11, 32.8], [-7.4, 2.96, 32.8], [-5.5, 1.54, 31.42], [-5.5, 4.39, 31.42], [-7.4, 2.97, 30.06], [-7.4, 0.09, 30.03], [-5.48, 4.37, 28.73], [-5.52, 1.55, 28.63], [-7.33, 0.16, 27.4], [-7.43, 3.01, 27.41], [-5.46, 0.74, 24.53], [-5.44, 4.2, 26.16]], "relaxed_positions_A": [[-6.68, 5.68, 6.63], [-9.08, 0.58, 7.65], [-8.26, 3.66, 7.62], [-10.02, 2.44, 8.39], [-7.54, 5.33, 8.27], [-6.84, 1.29, 8.91], [-6.0, 4.36, 8.88], [-8.38, 4.96, 9.98], [-9.23, 2.14, 10.42], [-6.59, 2.76, 11.42], [-5.75, 0.16, 11.47], [-7.59, 4.68, 12.09], [-10.12, 1.83, 12.09], [-9.43, 3.51, 12.7], [-8.57, 0.91, 12.75], [-5.91, 1.52, 13.78], [-6.73, 4.38, 14.17], [-9.13, 4.99, 15.19], [-8.28, 2.39, 15.24], [-10.12, 1.22, 15.85], [-7.59, 4.07, 15.85], [-6.9, 0.04, 16.47], [-6.04, 3.15, 16.51], [-8.44, 3.76, 17.54], [-9.26, 0.92, 17.93], [-6.6, 1.53, 18.96], [-5.75, 4.64, 19.0], [-7.56, 3.38, 19.45], [-10.15, 0.57, 19.73], [-9.4, 2.29, 20.42], [-8.7, 5.14, 20.59], [-5.94, 0.18, 21.43], [-7.06, 3.11, 21.64], [-9.41, 1.94, 23.23], [-8.69, 2.79, 25.56], [-9.88, 3.85, 22.09], [-7.54, 0.99, 22.49], [-6.07, 2.52, 25.19], [-6.38, 4.81, 23.69], [-7.57, 0.42, 25.44], [-1.62, 5.68, 6.63], [-4.02, 0.58, 7.65], [-3.2, 3.66, 7.62], [-4.96, 2.44, 8.39], [-2.48, 5.33, 8.27], [-1.78, 1.29, 8.91], [-0.94, 4.36, 8.88], [-3.33, 4.96, 9.98], [-4.17, 2.14, 10.42], [-1.53, 2.76, 11.42], [-0.69, 0.16, 11.47], [-2.53, 4.68, 12.09], [-5.06, 1.83, 12.09], [-4.37, 3.51, 12.7], [-3.51, 0.91, 12.75], [-0.86, 1.52, 13.78], [-1.67, 4.38, 14.17], [-4.07, 4.99, 15.19], [-3.22, 2.39, 15.24], [-5.06, 1.22, 15.85], [-2.53, 4.07, 15.85], [-1.84, 0.04, 16.47], [-0.99, 3.15, 16.51], [-3.38, 3.76, 17.54], [-4.2, 0.92, 17.93], [-1.54, 1.53, 18.96], [-0.69, 4.64, 19.0], [-2.47, 3.4, 19.48], [-5.0, 0.55, 19.69], [-4.29, 2.27, 20.43], [-3.59, 4.99, 20.75], [-0.83, 0.19, 21.51], [-1.77, 3.06, 21.65], [-4.56, 1.81, 23.16], [-3.84, 5.11, 23.89], [-4.99, 3.81, 22.19], [-2.62, 1.02, 22.27], [-2.05, 2.56, 24.81], [-0.94, 4.8, 24.01], [-3.89, 1.08, 25.67], [-11.74, 5.68, 6.63], [-14.14, 0.58, 7.65], [-13.32, 3.66, 7.62], [-15.08, 2.44, 8.39], [-12.6, 5.33, 8.27], [-11.89, 1.29, 8.91], [-11.06, 4.36, 8.88], [-13.44, 4.96, 9.98], [-14.29, 2.14, 10.42], [-11.65, 2.76, 11.42], [-10.81, 0.16, 11.47], [-12.65, 4.68, 12.09], [0.0, 1.83, 12.09], [-14.49, 3.51, 12.7], [-13.63, 0.91, 12.75], [-10.97, 1.52, 13.78], [-11.79, 4.38, 14.17], [-14.19, 4.99, 15.19], [-13.33, 2.39, 15.24], [0.0, 1.22, 15.85], [-12.65, 4.07, 15.85], [-11.96, 0.04, 16.47], [-11.1, 3.15, 16.51], [-13.5, 3.76, 17.54], [-14.32, 0.92, 17.93], [-11.66, 1.53, 18.96], [-10.8, 4.64, 19.0], [-12.64, 3.4, 19.51], [0.08, 0.54, 19.72], [-14.37, 2.23, 20.53], [-13.71, 4.93, 20.79], [-11.14, 0.14, 21.6], [-11.87, 2.99, 21.66], [-15.37, 0.97, 25.47], [-13.84, 2.53, 23.9], [0.16, 3.84, 22.31], [-12.52, 1.18, 22.73], [-11.38, 1.75, 25.16], [-9.73, 5.05, 24.0], [-13.14, -0.16, 24.46], [-11.41, -0.07, 38.46], [-11.42, 2.9, 38.46], [-9.52, 1.42, 37.23], [-9.52, 4.27, 37.25], [-11.41, 2.82, 35.83], [-11.41, 0.02, 35.83], [-9.52, 4.27, 34.47], [-9.52, 1.42, 34.46], [-11.41, -0.01, 33.09], [-11.41, 2.84, 33.09], [-9.52, 1.42, 31.71], [-9.52, 4.27, 31.71], [-11.43, 2.85, 30.35], [-11.43, -0.0, 30.34], [-9.47, 4.28, 29.01], [-9.48, 1.42, 28.88], [-11.41, 0.19, 27.7], [-11.5, 2.73, 27.74], [-9.48, 1.04, 25.01], [-9.88, 4.3, 26.53], [-15.21, -0.07, 38.46], [-15.21, 2.9, 38.46], [-13.31, 1.42, 37.23], [-13.31, 4.27, 37.25], [-15.21, 2.82, 35.83], [-15.21, 0.02, 35.83], [-13.31, 4.27, 34.47], [-13.31, 1.42, 34.46], [-15.21, -0.01, 33.09], [-15.21, 2.84, 33.09], [-13.31, 1.42, 31.71], [-13.31, 4.27, 31.71], [-15.2, 2.87, 30.35], [-15.21, -0.03, 30.34], [-13.35, 4.33, 28.97], [-13.43, 1.44, 28.87], [-15.27, -0.02, 27.6], [-15.16, 2.92, 27.61], [-13.42, 1.51, 25.63], [-13.09, 4.26, 26.37], [-3.83, -0.07, 38.46], [-3.83, 2.9, 38.46], [-1.93, 1.42, 37.23], [-1.93, 4.27, 37.25], [-3.83, 2.82, 35.83], [-3.83, 0.02, 35.83], [-1.93, 4.27, 34.47], [-1.93, 1.42, 34.46], [-3.83, -0.01, 33.09], [-3.83, 2.84, 33.09], [-1.93, 1.42, 31.71], [-1.93, 4.27, 31.71], [-3.82, 2.85, 30.36], [-3.82, -0.01, 30.32], [-1.94, 4.27, 28.99], [-1.82, 1.44, 28.89], [-3.81, 0.04, 27.68], [-3.79, 2.65, 27.76], [-2.12, 0.57, 24.63], [-2.05, 4.02, 26.38], [-7.62, -0.07, 38.46], [-7.62, 2.9, 38.46], [-5.72, 1.42, 37.23], [-5.72, 4.27, 37.25], [-7.62, 2.82, 35.83], [-7.62, 0.02, 35.83], [-5.72, 4.27, 34.47], [-5.72, 1.42, 34.46], [-7.62, -0.01, 33.09], [-7.62, 2.84, 33.09], [-5.72, 1.42, 31.71], [-5.72, 4.27, 31.71], [-7.61, 2.84, 30.34], [-7.62, -0.01, 30.34], [-5.73, 4.27, 28.99], [-5.76, 1.41, 28.9], [-7.59, 0.0, 27.65], [-7.62, 2.81, 27.68], [-5.59, 0.7, 24.53], [-5.52, 4.09, 26.48]], "largest_force_eV_per_A": 0.058}, "notes_on_the_results": {"warnings": ["The joined cell has rearranged, moving an atom of F in CaPdF₆ by 5.0 Å and an atom of Sc in ScRh₃ by 1.8 Å, and another search could end elsewhere.", "The crystals have begun to react or mix, and the values include that. These atoms have lost at least half of their shortest bonds to their own crystal, and are bonded to the other: 11 F of CaPdF₆ (from Pd to Sc), 2 Pd of CaPdF₆ (from F to Sc) and 3 Sc of ScRh₃ (from Rh to F).", "Alone, the slab of CaPdF₆ has rearranged, moving an atom of F by 1.3 Å. Its bare levels are that slab's, and the work is measured against it."]}, "run_times": ["structure search with the learned potential PET-MAD and D3 (200 atoms): 606 s on 16 vCPUs (Intel Xeon).", "r²SCAN+rVV10 potentials and edges of a bulk crystal in our DFT code (8 atoms): 11 s on 16 vCPUs (Intel Xeon).", "HSE06 band edges of a bulk crystal in our DFT code (8 atoms): 24 s on 16 vCPUs (AMD EPYC).", "r²SCAN+rVV10 relaxation of a slab in our DFT code, 4 runs (80 to 200 atoms): 201 to 3,865 s each on 16 vCPUs (AMD EPYC, Intel Xeon).", "r²SCAN+rVV10 single point of a slab in our DFT code (200 atoms): 471 s on 60 vCPUs (Intel Xeon).", "r²SCAN+rVV10 single point of a slab in our DFT code, 2 runs (80 to 120 atoms): 129 to 132 s each on 16 vCPUs (Intel Xeon)."]}